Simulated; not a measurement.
{"reaction": "CuCl + Al(CH3)3 → Cu(CH3) + Al(CH3)2Cl", "what": "Exchange of ligands in the gas: Cl on Cu changes places with CH3 on the Al of Al(CH3)3.", "about": "One reaction of two uncharged molecules in the gas. The first is a precursor for atomic layer or chemical vapour deposition, a fragment of one or the product of its earlier exchanges, and the other a co-reactant, etchant, by-product or radical that it may meet. Such reactions run where doses overlap, and are only analogues of those on a surface. The reaction was listed by rule, so the same pair may react faster in another way, and its molecules may never have been made. Each is taken as a monomer, though some, such as BH3 and many of Al's, dimerise. Formulas show which atoms are joined, and no multiple bonds.", "method": {"program": "PySCF 2.15.1, in Gaussian basis sets with density fitting. Elements beyond Kr have scalar-relativistic core potentials, and lighter ones no relativity.", "search": "The learned potential OrbMol-v2 searched each molecule's shapes, conformers and spins. It sought the path from random guesses with the bonds half made, and by drawing the free molecules together, and followed each saddle down on both sides. Isomers of one complex are taken to interconvert freely.", "structures": "The lowest few forms of each molecule and the lowest path's saddles were relaxed in ωB97X-D3(BJ), in def2-TZVP with def2-SVP on C and H. So were that path's intermediates, and the reactants' complex and the deepest one where the potential binds them by over 34 kJ/mol, in one whole spin. That functional also gave the harmonic vibrations (by finite differences), the dipoles, the Mayer bond orders and the Hirshfeld charges, whose free atoms are spherical, spin-restricted Hartree–Fock ones.", "energies": "Single points on those structures in def2-TZVPD, with no counterpoise correction. ωB97M-V is the main method, and each molecule has the spin that is lowest in it. Open shells are unrestricted, and so is a singlet saddle, pair's complex or molecule with a partly filled d shell, where ωB97X-D3(BJ) finds that lower. Those states were tested for stability only in that functional, from which the others start. The d⁰ molecules of Cr, Ru and Os were tested too, unless a doubt says otherwise, but are taken as open shells only where all four functionals prefer that by 8 kJ/mol or more, since exact exchange favours it. Other singlet molecules are restricted and untested. r²SCAN has no exact exchange, and usually puts barriers too low. Spin–orbit coupling is left out, but for the levels of free O, OH and halogen atoms, which are from separate first-order PBE0 runs in our DFT code.", "CCSD(T)": "On restricted Hartree–Fock orbitals with a frozen core, in def2-TZVPP, plus MP2's change on going to def2-QZVPP. It isn't extrapolated to a complete basis. Transition metals' outer s and p shells, and the d shells of Ga to Br and In to I, are correlated in these valence bases with no counterpoise correction, which overbinds their saddles and complexes (by up to 26 kJ/mol, or 39%, in a few tests in MP2).", "thermal_terms": "Ideal gases at 1 bar, of rigid rotors with unscaled harmonic vibrations, each in one conformer. The entropy of modes under about 100 cm⁻¹ is damped by Grimme's formula. All the methods share these terms.", "rates": "Transition-state theory from the free reactants over each saddle, with Eckart's tunnelling. That is in series with their meeting, as hard spheres 5 Å across, and with the products' parting, by detailed balance with such a meeting (or for a single product, with its falling apart at kT/h). They're forward rates, in the limit of high pressure, with any complex in a steady state. An error of 10 kJ/mol changes one eightfold at 300 °C. The shared entropies' error can be tenfold too, and isn't in the spread."}, "known_errors": ["Against measurements on small molecules, ωB97M-V missed three of our five marks. Its reaction enthalpies are off by 7 kJ/mol on average (8%) in 27 cases with no transition metal, which passed, and by 20 (24%) in 14 with one, which missed. Its 16 rates of abstraction are off threefold on average, which passed. Its 12 other rates are off twentyfold, and their changes between like cases by 106%, which missed. The worst are its only two of transition metals: Ti(NMe2)4 with NH3 is ten million times too slow, for no known reason, and Fe(CO)4 with H2, which changes spin, 20,000 times too fast. Its 20 activation energies are off by 7 kJ/mol (42%), which missed. In that order CCSD(T), which lacks that Ti case, is off by 6%, 16%, elevenfold, eightfold and 21%. Four more cases have no calculated rate. Nearly all the rates are of silanes and germanes, and none is of Mo, W, Ru, Rh or Ir, nor of an exchange between centres, a silylation, an addition to an oxo or a transfer of O.", "In 47 random cases with a rate, most of them small, a separate search from other random starts gave one over ten times higher in 1 (2%), by 300,000 times, and over ten times lower in 2.", "DFT refines only the potential's lowest saddle for a stage, unless that fails. "], "molecules": {"CuCl": {"spin": "singlet", "reacting_bonds": ["Cu–Cl 2.08 Å, order 0.94"], "charges_e": ["Cu +0.42"], "dipole_D": 5.57, "symmetry_number": 1}, "Al(CH3)3": {"spin": "singlet", "reacting_bonds": ["Al–C 1.96 Å, order 1.05"], "dipole_D": 0.01, "symmetry_number": 6}, "Cu(CH3)": {"spin": "singlet", "reacting_bonds": ["Cu–C 1.91 Å, order 1.11"], "charges_e": ["Cu +0.27"], "dipole_D": 2.47, "symmetry_number": 3}, "Al(CH3)2Cl": {"spin": "singlet", "reacting_bonds": ["Al–Cl 2.11 Å, order 1.14"], "charges_e": ["Al +0.58"], "dipole_D": 2.18, "symmetry_number": 2}}, "reaction_enthalpy_at_298_K_kJ_mol": {"ωB97M-V": -26.0, "PW6B95-D3(BJ)": -32.7, "PBE0-D3(BJ)": -31.8, "r²SCAN-D4": -46.4, "CCSD(T)": -33.6, "range": "20.4 kJ/mol, 60% of their mean size", "signs": "agree"}, "of_which_zero_point_kJ_mol": 1.4, "reaction_entropy_at_298_K_J_mol_K": 4.3, "ωB97M-V_reaction_free_energy_at_1_bar_kJ_mol": {"100 °C": -27.9, "200 °C": -28.7, "300 °C": -29.4, "400 °C": -30.2}, "paths": [{"whole_spin": "singlet", "tries": 64, "path": "The lowest found. A lower one may exist.", "stages": [{"no_barrier": "On the potential the free reactants can fall together into an intermediate with both the old and the new bonds with no barrier. ωB97X-D3(BJ) single points at 24 places on that approach, from +2 to -184 kJ/mol over those molecules in their lowest spins, show none over 4 kJ/mol, though one between two of them wouldn't show, and that functional and basis tend to bind more than ωB97M-V does."}, {"no_barrier": "On the potential the free products can fall together into an intermediate with both the old and the new bonds with no barrier. ωB97X-D3(BJ) single points at 18 places on that approach, from +2 to -157 kJ/mol over those molecules in their lowest spins, show none over 4 kJ/mol, though one between two of them wouldn't show, and that functional and basis tend to bind more than ωB97M-V does."}], "lowest_complexes_found": [{"what": "an intermediate with both the old and the new bonds", "enthalpy_over_the_free_reactants_at_298_K_kJ_mol": {"ωB97M-V": -149.5, "PW6B95-D3(BJ)": -153.5, "PBE0-D3(BJ)": -155.3, "r²SCAN-D4": -172.8, "range": "23.3 kJ/mol, 15% of their mean size", "signs": "agree"}, "entropy_at_298_K_J_mol_K": -151.7, "parting": ["Cu–Cl 2.22 Å, order 0.59", "Al–C 2.30 Å, order 0.44"], "forming": ["Cu–C 2.00 Å, order 0.71", "Al–Cl 2.38 Å, order 0.55"], "other_bonds_between_the_two": ["Cu–Al 2.38 Å, order 0.25"], "charge_on_the_first_reactants_atoms_e": 0.16}]}], "rates": {"no_saddle": "The methods enter only by the reaction's free energy, so their agreement says nothing of the rate's error.", "°C": [100, 200, 300, 400], "log10_rate_constant_cm3_per_molecule_and_s": {"hard spheres": [-9.5, -9.4, -9.4, -9.3]}, "ωB97M-V_log10_chance_per_collision": [0.0, 0.0, 0.0, 0.0], "ωB97M-V_limited_at_300_°C_by": "the reactants' meeting, so this is only a ceiling, and the need to line up can make the real rate far lower"}, "doubts": ["Some of these results are doubtful; see the notes after them."], "notes_on_the_results": {"doubts": ["At 100 °C and 1 bar a complex's free energy in ωB97M-V is 65 kJ/mol under both the free reactants' and the products'. So once collisions have cooled it the pair can be held there, and the products may come far more slowly than this rate, which counts only free reactants."]}, "run_times": ["search over shapes, conformers and spins, with the learned potential OrbMol-v2, 4 runs (2 to 13 atoms): 8 to 28 s each on 4 vCPUs (AMD EPYC).", "ωB97X-D3(BJ) relaxations and vibrations, and single points in four functionals, in PySCF, 2 runs (2 to 5 atoms): 22 to 55 s each on 16 vCPUs (AMD EPYC).", "ωB97X-D3(BJ) relaxations and vibrations, and single points in four functionals, in PySCF, 2 runs (10 to 13 atoms): 141 to 320 s each on 4 vCPUs (AMD EPYC).", "search for a reaction's path, with the learned potential OrbMol-v2 (15 atoms): 313 s on 16 vCPUs (AMD EPYC).", "ωB97X-D3(BJ) single points along a path, in PySCF, 2 runs (15 atoms): 305 to 782 s each on 8 vCPUs (AMD EPYC).", "ωB97X-D3(BJ) relaxation of a complex, its vibrations, and single points in four functionals, in PySCF (15 atoms): 1,076 s on 8 vCPUs (AMD EPYC).", "CCSD(T) in a triple-zeta basis, and MP2 in that and a quadruple-zeta one, in PySCF, 2 runs (2 to 5 atoms): 59 to 108 s each on 4 vCPUs (AMD EPYC).", "CCSD(T) in a triple-zeta basis, and MP2 in that and a quadruple-zeta one, in PySCF, 2 runs (10 to 13 atoms): 167 to 398 s each on 8 vCPUs (AMD EPYC)."]}